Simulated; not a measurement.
{"formula": "Eu3MnAlS7", "space_group": "P6_3", "property": "plasma frequency and Fermi velocity", "method": {"name": "r²SCAN", "program": "The DFT code and BoltzTraP2 26.3.1", "known_error": "In our tests on 28 metals, its plasma frequencies missed the measured ones by 13% in the median and were mostly too high, most of all in the magnets Fe and FeSn, at 1.7 and 2.6 times the measured."}, "notes": ["BoltzTraP2 interpolated the bands from 2508 irreducible k-points. The sums over the Fermi surface are at 300 K, without spin–orbit coupling. The plasma frequency is Drude's, unscreened. All electrons are taken to have one mean free path λ, which isn't calculated. Correlations that make electrons heavier are left out.", "r²SCAN puts europium's filled 4f states too high, so the real crystal may be a semiconductor, with no Fermi surface.", "These are the figures of the magnetic order that is given, and can change much with that order.", "The remaining notes are on the crystal's structure and ground state.", "r²SCAN can make the volume of a compound of divalent Eu 5% too small.", "r²SCAN can give a metal moments that are too large, or that the real one lacks, and can choose the wrong order."], "caution": "The crystal's structure or ground state is in some doubt; see the notes after the results.", "values": {"plasma_frequency_eV": 0.44, "rms_fermi_velocity_1e5_m_per_s": 0.4, "resistivity_times_mean_free_path_1e-16_ohm_m2": 113, "lowest_plasma_frequency_eV": 0.38, "highest_plasma_frequency_eV": 0.47, "resistivity_times_mean_free_path_along_best_axis_1e-16_ohm_m2": 103, "resistivity_times_mean_free_path_along_worst_axis_1e-16_ohm_m2": 141, "spin_polarisation_of_current_percent": 100}, "structure": {"cell": {"a": 10.039, "c": 6.198}, "sites": [["Eu", "6c", 0.1429, 0.3875, 0], ["Mn", "2a", 0, 0, 0.3183], ["Al", "2b", "1/3", "2/3", 0.4224], ["S", "2b", "1/3", "2/3", 0.7796], ["S", "6c", 0.0835, 0.2151, 0.5775], ["S", "6c", 0.1, 0.5848, 0.2789]], "relaxed_in": "r²SCAN", "starting_structure": "a guess, made by putting other elements into another crystal's structure, and relaxing or resizing it with learned potentials"}, "ground_state": {"method": "r²SCAN", "program": "dft", "energy_above_hull_meV_per_atom": 12, "magnetic_order": "ferromagnetic"}, "notes_on_the_results": {"notes": ["The plasma frequency is 0.47 eV in the ab plane and 0.38 along c, with a root mean square of 0.44.", "The resistivity times λ is 103 × 10⁻¹⁶ Ω m² in the ab plane and 141 along c, with a harmonic mean of 113.", "The mean plasma frequency is 0.44 eV for the majority spin and 0.00 eV for the minority spin, which add in squares. In these sums the two spins have 1.05 and 0.00 states per eV and atom. With one relaxation time, the current's spin polarisation is 100%, in favour of the majority spin.", "The remaining notes are on the crystal's structure and ground state.", "The Mn ions lie on a symmetry axis and, by a rough count from the net moment, may have their d level partly filled. Uniform strains that split it led to no clearly lower state, but no run started from a Jahn–Teller distortion that alternates from ion to ion. So r²SCAN could have missed a gap that needs such a distortion, or an order of the orbitals or charges.", "r²SCAN puts europium's filled 4f states too high, which often closes a gap, and then makes its magnetic order unreliable. In that functional the crystal's electrons nearly fill whole bands, so the real one may well be a semiconductor."]}, "run_times": {"this_property": ["r²SCAN single point with band energies, 30 runs (24 atoms, 288 k-points, spin-polarised): from 74 s (bands at 25 k-points) to 10 min (bands at 160 k-points) on 16 vCPUs (Intel Xeon), summing to 2.1 h.", "BoltzTraP2, band interpolation and Boltzmann transport, 6 runs (24 atoms, 24 bands): from 5 s (25 irreducible k-points) to 85 s (2,508 irreducible k-points) on 4 vCPUs (Intel Xeon), summing to 2.0 min.", "Together these used 33 vCPU-hours."]}}